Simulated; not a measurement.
{"series": "Al2Lu (C15) with any excess held in solution", "what_changes": "the composition", "about": "These values are gathered from the members' own records, and the series may have further members that aren't given here. A pair of members is compared in the methods that have both. The methods disagree on it if two put it in opposite orders, each by more than any stated margin, and it's otherwise too close to tell if one is within that margin. Signs are counted likewise. A percentage is null where the mean size is within the margin. Agreement between methods doesn't show that they're right.", "quantities": [{"quantity": "the activation energy for carrying Al through the bulk, in the direction where it's least, in eV", "methods_and_checks": ["Plane-wave DFT, on the structures of each member's meta-GGA, which began from a learned potential's search. PBEsol and RPBE are single points. An activation energy is the slope of the net transport's Arrhenius plot at 300 °C, with dilute defects in equilibrium, and includes their formation. In a compound a tracer's can be lower. This method missed its lab check. The main method differed from the measured values of 12 energies of vacancies' formation and migration by 12% on average; 5 elements' activation energies of self-diffusion by 3% on average; 5 elements' diffusion coefficients at high temperatures by a factor of 6.9 on average (all too low); 7 tracers' activation energies in compounds by 27% on average (5 too high); and 4 tracers' diffusion coefficients in compounds by a factor of 110 on average (all too low). Those are in Al, Co, Cu, Mo, MoSi2, Ni2Si, Ni3Al, NiAl, TiAl and W, and we found no firm value for Ru, Rh or Ir. Only the compounds' tracers were outside our limits. Compounds were taken as exactly stoichiometric, though a slight excess of one element can move their energies by more than these misses."], "members": [{"member": "0.2 at.% more Lu", "r²SCAN": 1.98, "PBEsol": 1.81, "RPBE": 1.67}, {"member": "stoichiometric", "r²SCAN": 2.55, "PBEsol": 2.31, "RPBE": 2.16}, {"member": "0.2 at.% more Al", "r²SCAN": 2.3, "PBEsol": 2.8, "RPBE": 2.5}], "agreement": {"margin": 0.05, "all methods": {"on_each_member's_sign": {"agree": 3, "disagree": 0}, "on_each_pair's_order": {"agree": 2, "disagree": 1}}, "PBEsol against r²SCAN": {"on_each_member's_sign": {"agree": 3, "disagree": 0}, "on_each_pair's_order": {"agree": 2, "disagree": 1}, "mean_difference": 0.03, "mean_absolute_difference_as_percent_of_the_mean_size": 13.3, "mean_absolute_difference_in_changes_between_members_as_percent_of_their_mean_size": 129.8}, "RPBE against r²SCAN": {"on_each_member's_sign": {"agree": 3, "disagree": 0}, "on_each_pair's_order": {"agree": 2, "disagree": 1}, "mean_difference": -0.167, "mean_absolute_difference_as_percent_of_the_mean_size": 13.2, "mean_absolute_difference_in_changes_between_members_as_percent_of_their_mean_size": 103.5}}}, {"quantity": "the activation energy for carrying Lu through the bulk, in the direction where it's least, in eV", "methods_and_checks": ["Plane-wave DFT, on the structures of each member's meta-GGA, which began from a learned potential's search. PBEsol and RPBE are single points. An activation energy is the slope of the net transport's Arrhenius plot at 300 °C, with dilute defects in equilibrium, and includes their formation. In a compound a tracer's can be lower. This method missed its lab check. The main method differed from the measured values of 12 energies of vacancies' formation and migration by 12% on average; 5 elements' activation energies of self-diffusion by 3% on average; 5 elements' diffusion coefficients at high temperatures by a factor of 6.9 on average (all too low); 7 tracers' activation energies in compounds by 27% on average (5 too high); and 4 tracers' diffusion coefficients in compounds by a factor of 110 on average (all too low). Those are in Al, Co, Cu, Mo, MoSi2, Ni2Si, Ni3Al, NiAl, TiAl and W, and we found no firm value for Ru, Rh or Ir. Only the compounds' tracers were outside our limits. Compounds were taken as exactly stoichiometric, though a slight excess of one element can move their energies by more than these misses."], "members": [{"member": "0.2 at.% more Lu", "r²SCAN": 2.03, "PBEsol": 1.85, "RPBE": 1.71}, {"member": "stoichiometric", "r²SCAN": 2.83, "PBEsol": 2.89, "RPBE": 2.49}, {"member": "0.2 at.% more Al", "r²SCAN": 1.69, "PBEsol": 1.9, "RPBE": 1.52}], "agreement": {"margin": 0.05, "all methods": {"on_each_member's_sign": {"agree": 3, "disagree": 0}, "on_each_pair's_order": {"agree": 2, "disagree": 0, "too_close_to_tell": 1}}, "PBEsol against r²SCAN": {"on_each_member's_sign": {"agree": 3, "disagree": 0}, "on_each_pair's_order": {"agree": 2, "disagree": 0, "too_close_to_tell": 1}, "mean_difference": 0.03, "mean_absolute_difference_as_percent_of_the_mean_size": 6.9, "mean_absolute_difference_in_changes_between_members_as_percent_of_their_mean_size": 34.2}, "RPBE against r²SCAN": {"on_each_member's_sign": {"agree": 3, "disagree": 0}, "on_each_pair's_order": {"agree": 3, "disagree": 0}, "mean_difference": -0.277, "mean_absolute_difference_as_percent_of_the_mean_size": 12.7, "mean_absolute_difference_in_changes_between_members_as_percent_of_their_mean_size": 14.9}}}, {"quantity": "the activation energy for carrying whole formula units through the bulk, in the direction where it's least, in eV", "methods_and_checks": ["Plane-wave DFT, on the structures of each member's meta-GGA, which began from a learned potential's search. PBEsol and RPBE are single points. An activation energy is the slope of the net transport's Arrhenius plot at 300 °C, with dilute defects in equilibrium, and includes their formation. In a compound a tracer's can be lower. This method missed its lab check. The main method differed from the measured values of 12 energies of vacancies' formation and migration by 12% on average; 5 elements' activation energies of self-diffusion by 3% on average; 5 elements' diffusion coefficients at high temperatures by a factor of 6.9 on average (all too low); 7 tracers' activation energies in compounds by 27% on average (5 too high); and 4 tracers' diffusion coefficients in compounds by a factor of 110 on average (all too low). Those are in Al, Co, Cu, Mo, MoSi2, Ni2Si, Ni3Al, NiAl, TiAl and W, and we found no firm value for Ru, Rh or Ir. Only the compounds' tracers were outside our limits. Compounds were taken as exactly stoichiometric, though a slight excess of one element can move their energies by more than these misses."], "members": [{"member": "0.2 at.% more Lu", "r²SCAN": 2.02, "PBEsol": 1.85, "RPBE": 1.71}, {"member": "stoichiometric", "r²SCAN": 2.83, "PBEsol": 2.89, "RPBE": 2.49}, {"member": "0.2 at.% more Al", "r²SCAN": 2.3, "PBEsol": 2.8, "RPBE": 2.5}], "agreement": {"margin": 0.05, "all methods": {"on_each_member's_sign": {"agree": 3, "disagree": 0}, "on_each_pair's_order": {"agree": 2, "disagree": 0, "too_close_to_tell": 1}}, "PBEsol against r²SCAN": {"on_each_member's_sign": {"agree": 3, "disagree": 0}, "on_each_pair's_order": {"agree": 3, "disagree": 0}, "mean_difference": 0.13, "mean_absolute_difference_as_percent_of_the_mean_size": 10.2, "mean_absolute_difference_in_changes_between_members_as_percent_of_their_mean_size": 82.7}, "RPBE against r²SCAN": {"on_each_member's_sign": {"agree": 3, "disagree": 0}, "on_each_pair's_order": {"agree": 2, "disagree": 0, "too_close_to_tell": 1}, "mean_difference": -0.15, "mean_absolute_difference_as_percent_of_the_mean_size": 11.9, "mean_absolute_difference_in_changes_between_members_as_percent_of_their_mean_size": 66.7}}}]}